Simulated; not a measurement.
{"property": "nucleation of a metal on a surface: a small cluster, flat against heaped", "metal": "Al", "atoms": 5, "substrate": "TiN(111), with a full layer of F in the places of the next N", "series": ["Al clusters on TiN(111), with a full layer of F in the places of the next N, by the number of atoms", "Clusters of 5 atoms on TiN(111), with a full layer of F in the places of the next N, by the metal", "Clusters of 5 Al atoms, by the substrate"], "slab": "The slab was cut from the bulk crystal, with 7 atomic layers, of which 4 are Ti. The lowest 3 are held at the bulk's places. A held layer of O covers its back. Its cell has 108 atoms. The full, ordered layer is an idealised ending.", "method": "Plane-wave PAW DFT, with a dipole correction, a 3×3 k-mesh and 0.15 eV of Gaussian smearing, from which the energies are extrapolated to none. r²SCAN+rVV10 (cutoff 570 eV) chose the structures. RPBE (510 eV) and PBEsol (510 eV) relaxed those again wherever they give a value, with no wider search. All are on r²SCAN+rVV10's lattice. In the DFT code each final energy had a search for lower electronic states with collinear spins, which doesn't try every magnetic order. There is no spin–orbit, zero-point or thermal term, and no vibrations were calculated. The free atom is in each method's lowest state, which needn't be the real atom's.", "search": "The learned potentials PET-MAD-S v1.6.0 and PET-OMat-S v1.0.0 (with D3) and a third one relaxed 550 random, grown and altered starts, some of them as deep as the lone adatom, and any that split or came within 4.3 Å of its periodic image was dropped. r²SCAN+rVV10 at 450 eV on a 2×2 k-mesh shifted off Γ began to relax 32 of their low structures, and went on with 11, of which 5 had the full settings. A potential also chose some of the relaxations' steps, but every structure here ends on DFT's own forces (at most 0.06 eV/Å, or 0.08 in the other relaxed methods).", "definitions": "A cluster is heaped if an atom sits on top of others, or stands over 1.2 Å above one and clearly further from the slab, so an upright one counts. Any other is called flat, and can be tilted, puckered or even three-dimensional. Either may be a saddle. One under which a bond of the slab has parted counts apart, as reacted. Reactions, alloying and defects weren't searched for. But for their difference, the energies are of the lower of flat and heaped, and a positive binding is a gain.", "known_errors": "This method missed our own marks against measurements. In r²SCAN+rVV10, dimers' binding on metals had a median error of 47% (0.09 eV; always guessing the measured median gives 34%), too strong in 6 of 14, with the right sign in 10 of 11 changes over 0.1 eV. Lone atoms' binding, nearly all on metals, had a median error of 26% (0.53 eV; always guessing the measured median gives 15%), too strong in 21 of 26, with the right sign in 48 of 62 changes over 0.1 eV. Whether the flat cluster of six is the lower gave the observed wetting in 50 of 59 pairs, and wrongly said 'wets' in 9 and 'does not wet' in 0, while guessing that metals alone are wetted gets 50. No nitride, silica or passivated face was among these. A search of twice the effort from another seed, on 25 random pairs of this sort, ended over 0.1 eV lower for 8 of 129 structures and as much higher for 1 (by at most 1.2 eV, or 11% of that one's binding against free atoms). It found 6 forms that the first hadn't, and missed 3. With a denser mesh (and a metal one layer thicker) or a wider sheet, the binding per atom of 12 clusters of four against free atoms moved by at most 0.09 eV (2%). Heaped less flat moved by at most 0.11 eV (10% of its mean size), but for one case whose new search missed the lowest heap, by 2.0 eV.", "doubts": ["Some of these results are doubtful; see the notes after them."], "energies_eV": {"heaped less flat, for the whole cluster (positive if flat is lower)": {"r²SCAN+rVV10": -0.05, "RPBE": -0.03, "PBEsol": -0.28}, "binding per atom, against lone adatoms": {"r²SCAN+rVV10": 0.9, "RPBE": 0.68, "PBEsol": 0.79}, "binding of the last atom, against a lone adatom": {"r²SCAN+rVV10": 1.81, "RPBE": 1.44, "PBEsol": 1.69}, "energy per atom over the bulk metal": {"r²SCAN+rVV10": 1.76, "RPBE": 1.48, "PBEsol": 1.77}, "binding per atom, against free atoms": {"r²SCAN+rVV10": 1.98, "RPBE": 1.68, "PBEsol": 2.04}, "binding against two clusters, of 3 and 2 atoms": {"r²SCAN+rVV10": 2.87, "RPBE": 2.62, "PBEsol": 2.95}}, "agreement_on_the_sign": {"heaped less flat, for the whole cluster (positive if flat is lower)": "too close to tell, as a value is within 0.05 eV of zero", "binding per atom, against lone adatoms": "all 3 methods agree"}, "reacted_over_the_lowest_intact_in_r²SCAN+rVV10_eV": -4.76, "structures_in_r²SCAN+rVV10": {"surface_cell_ang": [[10.35, 0.0], [-5.17, 8.96]], "flat": {"shape": "planar", "raised_atoms": 0, "distances_between_neighbours_ang": [2.48, 2.51, 2.51, 2.58, 2.58, 2.77, 2.77], "each_atom's_nearest_in_the_slab_ang": ["F 3.48", "F 3.08", "F 3.58", "F 3.09", "F 3.63"], "heights_over_the_clean_slab's_highest_atom_but_H_ang": [3.31, 3.09, 3.29, 3.1, 3.29], "largest_move_of_a_slab_atom_but_H_ang": 0.05, "atoms'_Hirshfeld_moments_muB": [0.0, 0.5, -0.1, 0.5, -0.1], "moment_of_the_cell_muB": 1.0, "work_function_eV": 4.4, "binding_within_the_cluster_lifted_off_and_frozen_eV": 9.26, "binding_of_that_frozen_cluster_to_the_slab_eV": 0.59, "distance_to_its_periodic_image_ang": 5.4, "atoms_from_its_middle_ang": ["Al -0.01 -1.08 0.09", "Al 2.48 -0.88 -0.13", "Al -1.22 1.41 0.08", "Al -2.50 -0.83 -0.12", "Al 1.25 1.38 0.07"], "nearest_slab_atoms_ang": ["F 2.52 -0.65 -3.19", "F -2.67 -0.66 -3.19", "F -0.09 -2.15 -3.22"]}, "heaped": {"shape": "three-dimensional", "raised_atoms": 3, "distances_between_neighbours_ang": [2.39, 2.6, 2.61, 2.61, 2.62, 2.85, 2.93, 3.48], "each_atom's_nearest_in_the_slab_ang": ["F 2.92", "F 3.16", "F 3.95", "F 3.34", "F 1.82, F 1.94"], "heights_over_the_clean_slab's_highest_atom_but_H_ang": [2.97, 3.08, 4.19, 3.15, 1.82], "largest_move_of_a_slab_atom_but_H_ang": 0.89, "bader_charge_e": 1.09, "atoms'_Hirshfeld_moments_muB": [0.0, 0.0, 0.0, 0.0, 0.0], "moment_of_the_cell_muB": 0.0, "work_function_eV": 4.1, "binding_within_the_cluster_lifted_off_and_frozen_eV": 9.03, "binding_of_that_frozen_cluster_to_the_slab_eV": 0.88, "distance_to_its_periodic_image_ang": 6.8, "atoms_from_its_middle_ang": ["Al -0.59 -2.01 -0.08", "Al 1.72 -0.79 0.04", "Al 0.33 1.11 1.15", "Al -1.90 0.26 0.11", "Al 0.44 1.42 -1.22"], "nearest_slab_atoms_ang": ["F 1.50 2.25 -2.45", "F -0.60 1.15 -2.84", "F -0.60 -1.79 -2.99", "F 1.96 -0.31 -3.07", "Ti 0.34 2.74 -4.27"]}, "reacted": {"shape": "three-dimensional", "distances_between_neighbours_ang": [2.57, 2.59, 2.6, 2.62, 2.8, 3.43], "each_atom's_nearest_in_the_slab_ang": ["F 1.82", "F 1.90", "F 1.77, F 1.83", "F 1.88, F 1.92", "F 1.67"], "heights_over_the_clean_slab's_highest_atom_but_H_ang": [0.98, 1.05, 1.01, 2.95, 1.14], "slab_bonds_parted": {"F–Ti": 12}, "largest_move_of_a_slab_atom_but_H_ang": 2.55, "atoms'_Hirshfeld_moments_muB": [0.0, 0.0, 0.0, 0.0, 0.0], "moment_of_the_cell_muB": 0.0, "work_function_eV": 4.51, "distance_to_its_periodic_image_ang": 5.8, "atoms_from_its_middle_ang": ["Al -0.54 0.83 -0.45", "Al -0.54 -1.79 -0.38", "Al 1.81 -0.69 -0.41", "Al 2.02 2.14 1.53", "Al -2.76 -0.50 -0.29"], "nearest_slab_atoms_ang": ["F -4.10 -0.50 0.70", "F 2.41 0.38 0.87", "F 0.31 1.86 0.79", "F 1.07 -1.99 0.63", "Ti 0.42 -0.51 -2.64", "Ti -2.14 0.95 -2.60", "Ti -2.13 -2.00 -2.59", "Ti 2.98 -1.96 -2.63", "Ti 0.40 2.43 -2.65", "Ti 0.40 -3.46 -2.62", "Ti 2.98 0.91 -2.63", "F 2.20 2.54 -1.43", "Ti -4.74 -0.52 -2.62", "F 2.20 -3.60 -1.45", "F -3.13 2.60 -1.46", "F -0.43 4.00 -1.42", "F -3.12 -3.63 -1.45"]}}, "lone_adatom": {"binding_against_the_free_atom_eV": {"r²SCAN+rVV10": 1.08, "RPBE": 1.0, "PBEsol": 1.25}, "in_r²SCAN+rVV10": {"each_atom's_nearest_in_the_slab_ang": ["F 1.86, F 2.04"], "heights_over_the_clean_slab's_highest_atom_but_H_ang": [1.84], "largest_move_of_a_slab_atom_but_H_ang": 0.83, "bader_charge_e": 1.02, "atoms'_Hirshfeld_moments_muB": [0.0], "moment_of_the_cell_muB": 0.0, "work_function_eV": 3.88}}, "free_atom's_unpaired_electrons": {"r²SCAN+rVV10": 1.0, "RPBE": 1.0, "PBEsol": 1.0}, "bulk_metal_cohesive_energy_eV": {"r²SCAN+rVV10": 3.74, "RPBE": 3.16, "PBEsol": 3.81}, "clean_slab_in_r²SCAN+rVV10": {"work_function_eV": 4.28}, "other_runs": "Those of the lone adatom, the clean slab and the other references are in this pair's record of two atoms, and each smaller cluster's in its own.", "notes_on_the_results": {"doubts": ["The flat cluster rests on top of the surface's caps, 1.3 Å higher than the foot of the heaped one, which reaches between them, so heaped less flat isn't a preference of shape. Starts at the lone adatom's depth left no lower intact flat one, though a flat one between them may have been missed.", "The lone adatom is only metastable. A separate search found one that stretches or opens a bond of the surface, and is more strongly bound by 0.35 eV in r²SCAN+rVV10 (25% of its binding).", "With 5 Al a learned potential gave a lower structure that came too near its periodic image, such as an endless chain, so a larger cell may hold a lower and longer shape.", "With 2, 3, 4 and 5 Al a reacted structure lies lower in r²SCAN+rVV10, so the intact ones that the energies use are only metastable."]}, "run_times": ["relaxations with a learned potential, and not DFT, 5 runs (113 atoms): 1 to 26 s each on one shared H100.", "search for a cluster's structures on the learned potential PET-MAD-S v1.6.0 (113 atoms): 440 s on 8 vCPUs (Intel Xeon).", "search for a cluster's structures on the learned potential PET-OMat-S v1.0.0 (113 atoms): 503 s on 8 vCPUs (AMD EPYC).", "r²SCAN+rVV10 points of a first look at a cluster, in the DFT code, 7 runs (113 atoms): 90 to 225 s each on 8 vCPUs (AMD EPYC 9755, Intel Xeon).", "r²SCAN+rVV10 points of a first look at a cluster (first steps chosen on PET-OMat-S v1.0.0, corrected to them), in the DFT code, 11 runs (113 atoms): 90 to 353 s each on 8 vCPUs (AMD EPYC, AMD EPYC 9755, Intel Xeon).", "r²SCAN+rVV10 points of a first look at a cluster (first steps chosen on PET-MAD-S v1.6.0, corrected to them), in the DFT code, 14 runs (113 atoms): 98 to 273 s each on 8 vCPUs (AMD EPYC, AMD EPYC 9755, Intel Xeon).", "r²SCAN+rVV10 points that relax a cluster (first steps chosen on PET-OMat-S v1.0.0, corrected to them), in the DFT code, 2 runs (113 atoms): 264 to 348 s each on 8 vCPUs (AMD EPYC, Intel Xeon).", "r²SCAN+rVV10 points that relax a cluster (first steps chosen on PET-MAD-S v1.6.0, corrected to them), in the DFT code, 2 runs (113 atoms): 415 to 716 s each on 8 vCPUs (Intel Xeon).", "r²SCAN+rVV10 points that relax a cluster, with the search for lower states (first steps chosen on PET-OMat-S v1.0.0, corrected to them), in the DFT code (113 atoms): 2,611 s on 32 vCPUs (Intel Xeon).", "r²SCAN+rVV10 points that relax a cluster, with the search for lower states, in the DFT code, 4 runs (113 atoms): 593 to 1,190 s each on 32 vCPUs (AMD EPYC, Intel Xeon).", "search for a cluster's structures at the lone adatom's depth, on the learned potential PET-MAD-S v1.6.0 (113 atoms): 193 s on 16 vCPUs (AMD EPYC).", "search for a cluster's structures at the lone adatom's depth, on the learned potential PET-OMat-S v1.0.0 (113 atoms): 149 s on 16 vCPUs (AMD EPYC).", "RPBE points that relax a cluster, with the search for lower states, in the DFT code, 2 runs (113 atoms): 370 to 470 s each on 32 vCPUs (AMD EPYC).", "PBEsol points that relax a cluster, with the search for lower states, in the DFT code, 2 runs (113 atoms): 528 to 965 s each on 32 vCPUs (Intel Xeon).", "r²SCAN+rVV10 single points of a cluster lifted off its slab, with the search for lower states, in the DFT code, 2 runs (5 atoms): 56 to 98 s each on 8 vCPUs (AMD EPYC)."]}